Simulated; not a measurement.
{"series": "Adsorption of the compounds MMe3 on β-Si₃N₄(0001) with 6.0 NH₂ and 6.0 NH per nm², beyond DFT", "what_changes": "the central atom M", "about": "These values are gathered from the members' own records, and the series may have further members that aren't given here. A pair of members is compared in the methods that have both. The methods disagree on it if two put it in opposite orders, each by more than any stated margin, and it's otherwise too close to tell if one is within that margin. Signs are counted likewise. A percentage is null where the mean size is within the margin. Agreement between methods doesn't show that they're right.", "quantities": [{"quantity": "adsorption energy, in eV", "methods_and_checks": ["Plane-wave PAW DFT, with one adsorbate in a periodic slab's cell. A learned potential proposed the poses, r²SCAN+rVV10 relaxed the best, and the other functionals took its lowest structure, which they relaxed again on metals and left as it was elsewhere, so another form may be lower in them. Each value is for the lowest structure found in which the adsorbate stays whole, counted from the clean slab and the free adsorbate, and is negative for binding. A member that reacted in every start, or in effect in its lowest structure, is missing. Reactions weren't searched for and no barrier was calculated, so a member with no remark on a lower product may be only metastable too. Members can also differ in their cell, as each one's coverage shows, and unlike surfaces in their slab's thickness and in how fully they're ended. The methods beyond DFT are single points on r²SCAN+rVV10's structures. The RPA takes the whole slab and PBEsol's orbitals, and rSE adds renormalised single excitations. A CCSD(T)-corrected value is RPA+rSE's on the slab, or failing that r²SCAN+rVV10's, plus CCSD(T)'s difference from it on a capped cluster."], "members": [{"member": "AlMe3", "note": "0.7 per nm²; Al bonded to the surface's N at 2.03 Å; counted from the monomer, though its vapour can be largely dimers; in r²SCAN+rVV10 its class is unchecked against measurements; in CCSD(T) its class is unchecked against measurements", "CCSD(T)-corrected": -1.39, "RPA+rSE": -1.4, "RPA": -1.27, "r²SCAN+rVV10": -1.48, "rev-vdW-DF2": -1.29, "RPBE-D3": -1.37, "HSE06-D3": -1.56, "ωB97M-V": -1.45}, {"member": "GaMe3", "note": "0.7 per nm²; Ga bonded to the surface's N at 2.14 Å; in r²SCAN+rVV10 its class is unchecked against measurements; in CCSD(T) its class is unchecked against measurements", "CCSD(T)-corrected": -1.01, "RPA+rSE": -1.03, "RPA": -0.89, "r²SCAN+rVV10": -1.07, "rev-vdW-DF2": -0.89, "RPBE-D3": -0.97, "HSE06-D3": -1.14, "ωB97M-V": -1.06}, {"member": "InMe3", "note": "0.7 per nm²; In bonded to the surface's N at 2.37 Å; in r²SCAN+rVV10 its class is unchecked against measurements; in CCSD(T) its class is unchecked against measurements", "CCSD(T)-corrected": -0.98, "RPA+rSE": -1.0, "RPA": -0.88, "r²SCAN+rVV10": -1.08, "rev-vdW-DF2": -0.88, "RPBE-D3": -0.97, "HSE06-D3": -1.15, "ωB97M-V": -1.08}], "agreement": {"margin": 0.05, "all methods": {"on_each_member's_sign": {"agree": 3, "disagree": 0}, "on_each_pair's_order": {"agree": 2, "disagree": 0, "too_close_to_tell": 1}}, "RPA+rSE against CCSD(T)-corrected": {"on_each_member's_sign": {"agree": 3, "disagree": 0}, "on_each_pair's_order": {"agree": 2, "disagree": 0, "too_close_to_tell": 1}, "mean_difference": -0.0167, "mean_absolute_difference_as_percent_of_the_mean_size": 1.5, "mean_absolute_difference_in_changes_between_members_as_percent_of_their_mean_size": 2.4}, "RPA against CCSD(T)-corrected": {"on_each_member's_sign": {"agree": 3, "disagree": 0}, "on_each_pair's_order": {"agree": 2, "disagree": 0, "too_close_to_tell": 1}, "mean_difference": 0.113, "mean_absolute_difference_as_percent_of_the_mean_size": 10.1, "mean_absolute_difference_in_changes_between_members_as_percent_of_their_mean_size": 4.9}, "r²SCAN+rVV10 against CCSD(T)-corrected": {"on_each_member's_sign": {"agree": 3, "disagree": 0}, "on_each_pair's_order": {"agree": 2, "disagree": 0, "too_close_to_tell": 1}, "mean_difference": -0.0833, "mean_absolute_difference_as_percent_of_the_mean_size": 7.4, "mean_absolute_difference_in_changes_between_members_as_percent_of_their_mean_size": 9.8}, "rev-vdW-DF2 against CCSD(T)-corrected": {"on_each_member's_sign": {"agree": 3, "disagree": 0}, "on_each_pair's_order": {"agree": 2, "disagree": 0, "too_close_to_tell": 1}, "mean_difference": 0.107, "mean_absolute_difference_as_percent_of_the_mean_size": 9.5, "mean_absolute_difference_in_changes_between_members_as_percent_of_their_mean_size": 4.9}, "RPBE-D3 against CCSD(T)-corrected": {"on_each_member's_sign": {"agree": 3, "disagree": 0}, "on_each_pair's_order": {"agree": 2, "disagree": 0, "too_close_to_tell": 1}, "mean_difference": 0.0233, "mean_absolute_difference_as_percent_of_the_mean_size": 2.1, "mean_absolute_difference_in_changes_between_members_as_percent_of_their_mean_size": 7.3}, "HSE06-D3 against CCSD(T)-corrected": {"on_each_member's_sign": {"agree": 3, "disagree": 0}, "on_each_pair's_order": {"agree": 2, "disagree": 0, "too_close_to_tell": 1}, "mean_difference": -0.157, "mean_absolute_difference_as_percent_of_the_mean_size": 13.9, "mean_absolute_difference_in_changes_between_members_as_percent_of_their_mean_size": 9.8}, "ωB97M-V against CCSD(T)-corrected": {"on_each_member's_sign": {"agree": 3, "disagree": 0}, "on_each_pair's_order": {"agree": 2, "disagree": 0, "too_close_to_tell": 1}, "mean_difference": -0.07, "mean_absolute_difference_as_percent_of_the_mean_size": 6.2, "mean_absolute_difference_in_changes_between_members_as_percent_of_their_mean_size": 12.2}}}]}